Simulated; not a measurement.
{"series": "Adsorption of AlMe3 on α-Al₂O₃(1-102)", "what_changes": "how the surface is ended", "about": "These values are gathered from the members' own records, and the series may have further members that aren't given here. A pair of members is compared in the methods that have both. The methods disagree on it if two put it in opposite orders, each by more than any stated margin, and it's otherwise too close to tell if one is within that margin. Signs are counted likewise. A percentage is null where the mean size is within the margin. Agreement between methods doesn't show that they're right.", "quantities": [{"quantity": "adsorption energy, in eV", "methods_and_checks": ["Plane-wave PAW DFT, with one adsorbate in a periodic slab's cell. A learned potential proposed the poses, r²SCAN+rVV10 relaxed the best, and the other functionals took its lowest structure, which they relaxed again on metals and left as it was elsewhere, so another form may be lower in them. Each value is for the lowest structure found in which the adsorbate stays whole, counted from the clean slab and the free adsorbate, and is negative for binding. A member that reacted in every start, or in effect in its lowest structure, is missing. Reactions weren't searched for and no barrier was calculated, so a member with no remark on a lower product may be only metastable too. Members can also differ in their cell, as each one's coverage shows, and unlike surfaces in their slab's thickness and in how fully they're ended."], "members": [{"member": "bare α-Al₂O₃(1-102)", "note": "0.8 per nm²; Al bonded to the surface's O at 1.80 Å; counted from the monomer, though its vapour can be largely dimers; its class is unchecked against measurements", "r²SCAN+rVV10": -2.65, "rev-vdW-DF2": -2.27, "RPBE-D3": -2.2, "HSE06-D3": -2.78, "ωB97M-V": -2.65}, {"member": "fluorinated α-Al₂O₃(1-102), with 8.2 terminal F and 8.2 bridging F per nm²", "note": "0.8 per nm²; Al bonded to the surface's F at 2.14 Å; counted from a metastable form of the clean slab; counted from the monomer, though its vapour can be largely dimers; its class is unchecked against measurements; its own record has a doubt. ", "r²SCAN+rVV10": -0.59, "rev-vdW-DF2": -0.46, "RPBE-D3": -0.42, "HSE06-D3": -0.62, "ωB97M-V": -0.59}, {"member": "hydroxylated α-Al₂O₃(1-102), with 4.1 terminal OH and 4.1 bridging OH per nm²", "note": "0.8 per nm²; Al bonded to the surface's O at 1.90 Å; counted from a metastable form of the clean slab; counted from the monomer, though its vapour can be largely dimers; the search also met a lower product of a reaction, at -2.45 eV in r²SCAN+rVV10; its class is unchecked against measurements", "r²SCAN+rVV10": -1.87, "rev-vdW-DF2": -1.54, "RPBE-D3": -1.58, "HSE06-D3": -1.95, "ωB97M-V": -1.88}], "agreement": {"margin": 0.05, "all methods": {"on_each_member's_sign": {"agree": 3, "disagree": 0}, "on_each_pair's_order": {"agree": 3, "disagree": 0}}, "rev-vdW-DF2 against r²SCAN+rVV10": {"on_each_member's_sign": {"agree": 3, "disagree": 0}, "on_each_pair's_order": {"agree": 3, "disagree": 0}, "mean_difference": 0.28, "mean_absolute_difference_as_percent_of_the_mean_size": 16.4, "mean_absolute_difference_in_changes_between_members_as_percent_of_their_mean_size": 12.1}, "RPBE-D3 against r²SCAN+rVV10": {"on_each_member's_sign": {"agree": 3, "disagree": 0}, "on_each_pair's_order": {"agree": 3, "disagree": 0}, "mean_difference": 0.303, "mean_absolute_difference_as_percent_of_the_mean_size": 17.8, "mean_absolute_difference_in_changes_between_members_as_percent_of_their_mean_size": 13.6}, "HSE06-D3 against r²SCAN+rVV10": {"on_each_member's_sign": {"agree": 3, "disagree": 0}, "on_each_pair's_order": {"agree": 3, "disagree": 0}, "mean_difference": -0.08, "mean_absolute_difference_as_percent_of_the_mean_size": 4.7, "mean_absolute_difference_in_changes_between_members_as_percent_of_their_mean_size": 4.9}, "ωB97M-V against r²SCAN+rVV10": {"on_each_member's_sign": {"agree": 3, "disagree": 0}, "on_each_pair's_order": {"agree": 3, "disagree": 0}, "mean_difference": -0.00333, "mean_absolute_difference_as_percent_of_the_mean_size": 0.2, "mean_absolute_difference_in_changes_between_members_as_percent_of_their_mean_size": 0.5}}}]}